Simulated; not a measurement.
{"material": "Pna2₁ MgGeN₂(010) on Cm ScAl₃N₄(010) [wurtzite (11-20)]", "family": "junctions of semiconductors and insulators", "design": {"substrate": "ScAl3N4", "film": "MgGeN2", "fit": 1}, "method": "One abrupt interface between two stoichiometric slabs in vacuum, at 0 K, with the film strained to the substrate. Indices are on the axes of each space group's standard setting. Each crystal was relaxed beforehand in r²SCAN+rVV10 in VASP. The learned potential PET-MAD ranked its faces and endings, and with D3 chose the arrangement, and but for magnetic metals and some other magnets set the film's thinning and inner displacements and each slab's far face, which DFT holds as they are. r²SCAN+rVV10 in our DFT code (PAW, 480 eV, dipole correction) relaxed up to 6 Å on each side of the interface, and the same atoms of each slab alone, for up to three pairs of endings. The values are those of the pair with the highest work of separation less the cost of its two cuts, which is the potential's less what the bare slabs gain in DFT. Band edges are those of the unstrained bulk crystals in HSE06, plus any spin–orbit shift from r²SCAN in VASP, lined up by the atoms' potentials in each slab's middle, and followed to the interface along any field there.", "check_against_measurements": {"summary": "The valence offsets were compared with published measurements on 103 pairs, whatever face was measured, and the conduction offsets on 40, many of them derived from measured gaps. They were 0.91 and 0.93 eV off (root mean square). Half of the valence offsets were within 0.38 eV, but 19 missed by over 1 eV, and the worst by 3.9 eV. Sorted afterwards, those with a face that is said to be made neutral by a partly filled plane, or with a warning of a field, did no better than predicting no change, and those with a gap of over 6 eV were about 1.2 eV off. The work and the dipole are unchecked. About a fifth of the library was added after this comparison: most of its magnets, ordered alloys and semimetals, every crystal of over 24 atoms, and those with Pr, Nd or a noble gas.", "properties": {"valence offset": {"bar": "missed, with a mean error in a change of 0.92 eV, against a bar of 0.35 and 1.76 for predicting no change", "least_change_taken_as_resolved": "0.95 eV"}, "conduction offset": {"bar": "missed, with a mean error in a change of 0.70 eV, against a bar of 0.35 and 1.42 for predicting no change", "least_change_taken_as_resolved": "0.95 eV"}}}, "known_limit": "Our DFT code often warns that a k-mesh, which is shifted off Γ, lacks the crystal's symmetry. For 107 bulk crystals with that warning, the HSE06 gaps were within 0.1 eV of VASP's. Its effect on the slabs is untested.", "warnings": ["ScAl₃N₄ is a small ordered cell, which stands for a crystal whose mixed atoms are usually disordered. Its gap and band edges may differ from a random one's by a few tenths of an eV.", "Nothing tests how far the two crystals would react in time, or whether this interface could be grown. Other faces, endings or oxygen contents can give very different values."], "substrate": {"formula": "ScAl3N4", "space_group": "Cm", "lattice_lengths_A": [11.554, 3.202, 5.592], "face": "(010)", "cells_in_the_ending": 1, "outer_planes_before_relaxing": "ScAl₃N₄, ScAl₃N₄ at 1.6 Å", "on_the_relaxed_bare_face": "each element's outermost atom lies at a depth of 0.0 Å for Sc, 0.1 Å for N and 0.4 Å for Al", "hse06_gap_eV": 5.04, "r2scan_rvv10_gap_without_spin_orbit_coupling_eV": 4.23, "spin_orbit_coupling_included": false, "bare_ionisation_energy_eV": 6.02, "bare_electron_affinity_eV": 0.98}, "film": {"formula": "MgGeN2", "space_group": "Pna2_1", "lattice_lengths_A": [5.491, 6.593, 5.162], "face": "(010)", "cells_in_the_ending": 1, "outer_planes_before_relaxing": "MgGeN₂, MgGeN₂ at 1.8 Å", "on_the_relaxed_bare_face": "each element's outermost atom lies at a depth of 0.0 Å for N, 0.1 Å for Mg and 0.4 Å for Ge", "note": "The lattice lengths are the unstrained crystal's, and the bare levels the strained film's.", "hse06_gap_eV": 4.17, "r2scan_rvv10_gap_without_spin_orbit_coupling_eV": 3.33, "spin_orbit_coupling_included": true, "bare_ionisation_energy_eV": 6.51, "bare_electron_affinity_eV": 2.34}, "fit": "2 cells of MgGeN₂(010) on 1 of ScAl₃N₄(010), with [100] along [001], in 56.5 Å² and 192 atoms; the film is strained by +1.8% and −2.1% in the plane and +0.1% along its normal", "values": {"valence_offset_eV": 0.04, "conduction_offset_eV": -0.83, "work_of_separation_J_per_m2": 4.11, "shortest_distance_across_A": 1.87, "interface_dipole_eV": 0.53, "alignment": "between types I and II, as the two valence edges are nearly level"}, "standard_errors": {"work_of_separation_J_per_m2": 0.06, "valence_offset_eV": 0.02, "conduction_offset_eV": 0.02, "interface_dipole_eV": 0.01, "shortest_distance_across_A": 0.01}, "definitions": {"valence_offset_eV": "The film's valence edge less the substrate's.", "conduction_offset_eV": "The film's conduction edge less the substrate's.", "work_of_separation_J_per_m2": "The energy to part the interface into two relaxed slabs, with the film still strained.", "shortest_distance_across_A": "The shortest distance between an atom of the substrate and one of the film.", "interface_dipole_eV": "How far joining raises the film's levels against the substrate's, from where a common vacuum level puts them.", "standard_errors": "Rough allowances for tied endings, a field in a slab, charge in r²SCAN's bands or a semimetal's gap on the k-mesh. They aren't statistical, and leave out the method's own error."}, "search": ["the learned potential PET-MAD, with D3's dispersion, relaxed 64 placings of 2 pairs of endings, and has a work of separation of 4.23 J/m² for this one", "ScAl₃N₄ ends, before relaxing and in one cell of its face, in ScAl₃N₄, ScAl₃N₄ at 1.6 Å", "MgGeN₂ ends, before relaxing and in one cell of its face, in MgGeN₂, MgGeN₂ at 1.8 Å", "ScAl₃N₄'s indices are on its ordered cell's axes, and its (010) is the (11-20) face of its parent wurtzite"], "other_endings": ["in the same DFT with MgGeN₂ ending in another arrangement of the same planes, which ranks 0.03 J/m² behind: valence offset +0.08 eV, conduction offset −0.79 eV, dipole +0.55 eV and work of separation 4.23 J/m², with a bare ionisation energy of 6.49 eV for MgGeN₂ and N–Al nearest across (its joined cell's furthest atom, of N, moved 0.19 Å)", "another pair of endings ties with the first, in this ranking or in the potential's alone, so its values could have come first"], "bonding": "shortest distance across 1.87 Å (Ge–N, the film's atom first); contacts within 1.17 times their covalent radii and 0.7 Å of both atoms' shortest: Ge–N 3.5 per nm² at 1.87–1.89 Å, N–Al 5.3 per nm² at 1.88–1.93 Å, N–Sc 1.8 per nm² at 2.02 Å, Mg–N 3.5 per nm² at 2.05–2.09 Å", "structure": {"cell_A": [[5.592, 0.0, 0.0], [0.0, 10.111, 0.0], [0.0, 0.0, 51.2]], "symbols": "Sc Al Al Al N N N N Sc Al Al Al N N N N Sc Al Al Al N N N N Sc Al Al Al N N N N Sc Al Al Al N N N N Sc Al Al Al N N N N Sc Al Al Al N N N N Sc Al Al Al N N N N Sc Al Al Al N N N N Sc Al Al Al N N N N Sc Al Al Al N N N N Sc Al Al Al N N N N N Ge Mg N N Mg Ge N N Ge Mg N N Mg Ge N N Ge Mg N N Mg Ge N N Ge Mg N N Mg Ge N N Ge Mg N N Mg Ge N N Ge Mg N N Mg Ge N N Ge Mg N N Mg Ge N N Ge Mg N N Mg Ge N N Ge Mg N N Mg Ge N N Ge Mg N N Mg Ge N N Ge Mg N N Mg Ge N N Ge Mg N N Mg Ge N", "substrate_atoms": 96, "positions_from_the_learned_potential_A": [[2.72, 4.99, 6.78], [4.48, 2.71, 7.36], [3.01, 0.13, 7.23], [4.41, 7.66, 7.27], [4.64, 4.47, 7.06], [2.86, 1.93, 7.15], [4.55, 9.41, 6.86], [2.78, 6.93, 7.14], [0.03, 10.06, 8.46], [1.87, 7.6, 8.6], [5.57, 5.1, 8.55], [1.83, 2.55, 8.6], [2.0, 9.51, 8.6], [0.0, 7.06, 8.61], [1.73, 4.41, 8.48], [0.01, 2.03, 8.65], [2.77, 5.04, 10.13], [4.69, 2.62, 10.24], [2.84, 0.04, 10.2], [4.64, 7.6, 10.23], [4.78, 4.52, 10.2], [2.82, 2.01, 10.21], [4.58, 9.48, 10.13], [2.78, 7.12, 10.22], [0.0, 10.11, 11.79], [1.91, 7.68, 11.79], [0.04, 5.11, 11.79], [1.86, 2.54, 11.79], [2.0, 9.58, 11.79], [0.04, 7.07, 11.79], [1.76, 4.41, 11.79], [0.0, 2.08, 11.79], [2.8, 5.05, 13.39], [4.7, 2.63, 13.39], [2.83, 0.05, 13.39], [4.66, 7.6, 13.39], [4.79, 4.53, 13.39], [2.84, 2.01, 13.39], [4.55, 9.47, 13.39], [2.8, 7.13, 13.39], [0.0, 10.11, 14.99], [1.91, 7.68, 14.99], [0.04, 5.11, 14.99], [1.86, 2.54, 14.99], [2.0, 9.58, 14.99], [0.04, 7.07, 14.99], [1.76, 4.41, 14.99], [0.0, 2.08, 14.99], [2.8, 5.05, 16.59], [4.7, 2.63, 16.59], [2.83, 0.05, 16.59], [4.66, 7.6, 16.59], [4.79, 4.53, 16.59], [2.84, 2.01, 16.59], [4.55, 9.47, 16.59], [2.8, 7.13, 16.59], [0.0, 10.11, 18.19], [1.91, 7.68, 18.19], [0.04, 5.11, 18.19], [1.86, 2.54, 18.19], [2.0, 9.58, 18.19], [0.04, 7.07, 18.19], [1.76, 4.41, 18.19], [0.0, 2.08, 18.19], [2.8, 5.05, 19.8], [4.7, 2.62, 19.77], [2.83, 0.04, 19.79], [4.66, 7.6, 19.77], [4.78, 4.53, 19.78], [2.83, 2.01, 19.79], [4.56, 9.47, 19.79], [2.8, 7.13, 19.78], [5.59, 0.0, 21.39], [1.9, 7.66, 21.38], [0.04, 5.1, 21.37], [1.85, 2.54, 21.38], [1.99, 9.57, 21.4], [0.04, 7.06, 21.35], [1.77, 4.42, 21.43], [5.59, 2.08, 21.34], [2.79, 5.02, 23.04], [4.7, 2.6, 22.94], [2.84, 0.05, 22.98], [4.65, 7.59, 22.94], [4.78, 4.51, 22.95], [2.82, 2.02, 23.0], [4.55, 9.46, 22.99], [2.8, 7.09, 22.97], [5.56, 10.08, 24.62], [1.84, 7.61, 24.52], [5.55, 5.14, 24.56], [1.78, 2.53, 24.56], [2.0, 9.51, 24.59], [0.06, 7.04, 24.44], [1.73, 4.43, 24.76], [0.02, 2.01, 24.44], [1.78, 4.6, 44.42], [0.2, 5.18, 43.98], [1.79, 2.59, 44.27], [5.46, 6.93, 44.15], [4.73, 4.4, 42.74], [2.81, 5.06, 42.7], [4.67, 2.55, 42.63], [2.87, 7.14, 42.53], [0.08, 7.13, 41.11], [1.89, 2.58, 41.0], [5.58, 5.04, 40.94], [1.96, 4.42, 40.88], [2.62, 6.95, 39.46], [4.6, 2.52, 39.36], [2.7, 5.1, 39.33], [4.52, 4.61, 39.23], [1.72, 4.61, 37.81], [5.5, 5.1, 37.71], [1.81, 2.52, 37.68], [5.42, 6.95, 37.58], [4.74, 4.42, 36.16], [2.78, 5.05, 36.06], [4.68, 2.58, 36.03], [2.88, 7.14, 35.92], [0.08, 7.14, 34.52], [1.89, 2.58, 34.4], [5.57, 5.05, 34.38], [1.95, 4.42, 34.27], [2.62, 6.95, 32.86], [4.6, 2.52, 32.76], [2.7, 5.1, 32.73], [4.52, 4.61, 32.63], [1.72, 4.61, 31.21], [5.5, 5.1, 31.11], [1.81, 2.52, 31.08], [5.42, 6.94, 30.98], [4.73, 4.42, 29.58], [2.78, 5.07, 29.47], [4.67, 2.58, 29.44], [2.87, 7.14, 29.29], [0.09, 7.09, 27.96], [1.88, 2.58, 27.8], [5.57, 5.02, 27.79], [1.96, 4.42, 27.72], [2.58, 6.96, 26.19], [4.63, 2.57, 26.14], [2.74, 5.08, 26.19], [4.51, 4.68, 26.06], [1.78, 9.65, 44.42], [0.2, 0.13, 43.98], [1.79, 7.64, 44.27], [5.46, 1.88, 44.15], [4.73, 9.46, 42.74], [2.81, 0.0, 42.7], [4.67, 7.61, 42.63], [2.87, 2.09, 42.53], [0.08, 2.07, 41.11], [1.89, 7.63, 41.0], [5.58, 10.1, 40.94], [1.96, 9.48, 40.88], [2.62, 1.89, 39.46], [4.6, 7.58, 39.36], [2.7, 0.04, 39.33], [4.52, 9.66, 39.23], [1.72, 9.66, 37.81], [5.5, 0.05, 37.71], [1.81, 7.58, 37.68], [5.42, 1.89, 37.58], [4.74, 9.48, 36.16], [2.78, 10.11, 36.06], [4.68, 7.63, 36.03], [2.88, 2.09, 35.92], [0.08, 2.09, 34.52], [1.89, 7.63, 34.4], [5.57, 10.11, 34.38], [1.95, 9.48, 34.27], [2.62, 1.89, 32.86], [4.6, 7.58, 32.76], [2.7, 0.04, 32.73], [4.52, 9.66, 32.63], [1.72, 9.66, 31.21], [5.5, 0.05, 31.11], [1.81, 7.58, 31.08], [5.43, 1.89, 30.97], [4.73, 9.46, 29.6], [2.77, 10.08, 29.45], [4.68, 7.63, 29.44], [2.88, 2.06, 29.29], [0.07, 2.11, 27.93], [1.85, 7.64, 27.79], [5.56, 0.03, 27.86], [1.88, 9.49, 27.68], [2.6, 1.89, 26.2], [4.64, 7.52, 26.19], [2.78, 10.11, 26.19], [4.49, 9.61, 26.27]], "relaxed_positions_A": [[2.72, 4.99, 6.78], [4.48, 2.71, 7.36], [3.01, 0.13, 7.23], [4.41, 7.66, 7.27], [4.64, 4.47, 7.06], [2.86, 1.93, 7.15], [4.55, 9.41, 6.86], [2.78, 6.93, 7.14], [0.03, 10.06, 8.46], [1.87, 7.6, 8.6], [5.57, 5.1, 8.55], [1.83, 2.55, 8.6], [2.0, 9.51, 8.6], [0.0, 7.06, 8.61], [1.73, 4.41, 8.48], [0.01, 2.03, 8.65], [2.77, 5.04, 10.13], [4.69, 2.62, 10.24], [2.84, 0.04, 10.2], [4.64, 7.6, 10.23], [4.78, 4.52, 10.2], [2.82, 2.01, 10.21], [4.58, 9.48, 10.13], [2.78, 7.12, 10.22], [0.0, 10.11, 11.79], [1.91, 7.68, 11.79], [0.04, 5.11, 11.79], [1.86, 2.54, 11.79], [2.0, 9.58, 11.79], [0.04, 7.07, 11.79], [1.76, 4.41, 11.79], [0.0, 2.08, 11.79], [2.8, 5.05, 13.39], [4.7, 2.63, 13.39], [2.83, 0.05, 13.39], [4.66, 7.6, 13.39], [4.79, 4.53, 13.39], [2.84, 2.01, 13.39], [4.55, 9.47, 13.39], [2.8, 7.13, 13.39], [0.0, 10.11, 14.99], [1.91, 7.68, 14.99], [0.04, 5.11, 14.99], [1.86, 2.54, 14.99], [2.0, 9.58, 14.99], [0.04, 7.07, 14.99], [1.76, 4.41, 14.99], [0.0, 2.08, 14.99], [2.8, 5.05, 16.59], [4.7, 2.63, 16.59], [2.83, 0.05, 16.59], [4.66, 7.6, 16.59], [4.79, 4.53, 16.59], [2.84, 2.01, 16.59], [4.55, 9.47, 16.59], [2.8, 7.13, 16.59], [0.0, 10.11, 18.19], [1.91, 7.68, 18.19], [0.04, 5.11, 18.19], [1.86, 2.54, 18.19], [2.0, 9.58, 18.19], [0.04, 7.07, 18.19], [1.76, 4.41, 18.19], [0.0, 2.08, 18.19], [2.79, 5.05, 19.81], [4.7, 2.62, 19.78], [2.83, 0.05, 19.8], [4.66, 7.6, 19.78], [4.79, 4.53, 19.78], [2.83, 2.01, 19.79], [4.56, 9.48, 19.79], [2.8, 7.12, 19.78], [5.59, -0.01, 21.4], [1.9, 7.66, 21.38], [0.04, 5.11, 21.38], [1.85, 2.54, 21.39], [1.99, 9.57, 21.4], [0.04, 7.07, 21.35], [1.77, 4.42, 21.44], [5.59, 2.07, 21.34], [2.8, 5.0, 23.06], [4.71, 2.6, 22.95], [2.83, 0.05, 22.99], [4.66, 7.59, 22.95], [4.79, 4.51, 22.96], [2.82, 2.03, 23.0], [4.54, 9.47, 23.0], [2.81, 7.08, 22.97], [5.56, 10.06, 24.64], [1.84, 7.61, 24.53], [5.55, 5.15, 24.57], [1.78, 2.53, 24.58], [2.0, 9.51, 24.59], [0.06, 7.05, 24.45], [1.72, 4.43, 24.77], [0.02, 1.99, 24.44], [1.78, 4.6, 44.45], [0.2, 5.18, 44.01], [1.79, 2.58, 44.29], [5.46, 6.93, 44.18], [4.73, 4.4, 42.77], [2.81, 5.05, 42.72], [4.67, 2.55, 42.66], [2.87, 7.14, 42.55], [0.08, 7.13, 41.14], [1.89, 2.57, 41.03], [5.58, 5.04, 40.96], [1.96, 4.42, 40.9], [2.62, 6.94, 39.49], [4.6, 2.52, 39.39], [2.7, 5.1, 39.36], [4.52, 4.6, 39.25], [1.72, 4.6, 37.83], [5.5, 5.1, 37.73], [1.81, 2.52, 37.7], [5.42, 6.94, 37.61], [4.74, 4.42, 36.19], [2.78, 5.05, 36.08], [4.68, 2.57, 36.06], [2.88, 7.14, 35.95], [0.08, 7.14, 34.54], [1.89, 2.57, 34.43], [5.57, 5.05, 34.41], [1.95, 4.42, 34.3], [2.62, 6.94, 32.89], [4.6, 2.52, 32.79], [2.7, 5.1, 32.76], [4.52, 4.6, 32.65], [1.72, 4.6, 31.24], [5.5, 5.1, 31.13], [1.81, 2.52, 31.1], [5.42, 6.95, 31.0], [4.73, 4.42, 29.6], [2.78, 5.07, 29.5], [4.67, 2.58, 29.46], [2.87, 7.14, 29.3], [0.08, 7.09, 27.97], [1.88, 2.58, 27.81], [5.57, 5.02, 27.81], [1.96, 4.43, 27.74], [2.58, 6.96, 26.2], [4.63, 2.57, 26.15], [2.73, 5.08, 26.21], [4.51, 4.67, 26.06], [1.78, 9.65, 44.45], [0.2, 0.12, 44.01], [1.79, 7.64, 44.29], [5.46, 1.87, 44.18], [4.73, 9.45, 42.77], [2.81, -0.0, 42.72], [4.67, 7.61, 42.66], [2.87, 2.08, 42.55], [0.08, 2.07, 41.14], [1.89, 7.63, 41.03], [5.58, 10.09, 40.96], [1.96, 9.48, 40.9], [2.62, 1.89, 39.49], [4.6, 7.57, 39.39], [2.7, 0.04, 39.36], [4.52, 9.66, 39.25], [1.72, 9.66, 37.83], [5.5, 0.04, 37.73], [1.81, 7.57, 37.7], [5.42, 1.89, 37.61], [4.74, 9.48, 36.19], [2.78, 10.1, 36.08], [4.68, 7.63, 36.06], [2.88, 2.08, 35.95], [0.08, 2.08, 34.54], [1.89, 7.63, 34.43], [5.57, 10.11, 34.41], [1.95, 9.48, 34.3], [2.62, 1.89, 32.89], [4.6, 7.57, 32.79], [2.7, 0.04, 32.76], [4.52, 9.66, 32.65], [1.72, 9.66, 31.24], [5.5, 0.04, 31.13], [1.81, 7.57, 31.1], [5.42, 1.89, 31.0], [4.73, 9.47, 29.62], [2.77, 10.08, 29.47], [4.68, 7.62, 29.45], [2.87, 2.05, 29.31], [0.07, 2.12, 27.94], [1.85, 7.64, 27.81], [5.55, 0.04, 27.88], [1.87, 9.49, 27.69], [2.6, 1.89, 26.2], [4.63, 7.52, 26.21], [2.77, 10.11, 26.2], [4.49, 9.6, 26.29]], "largest_force_eV_per_A": 0.051}, "run_times": ["structure search with the learned potential PET-MAD and D3 (192 atoms): 384 s on 16 vCPUs (Intel Xeon).", "r²SCAN+rVV10 potentials and edges of a bulk crystal in our DFT code, 2 runs (8 to 16 atoms): 4 to 9 s each on 16 vCPUs (AMD EPYC).", "HSE06 band edges of a bulk crystal in our DFT code, 2 runs (8 to 16 atoms): 8 to 14 s each on 16 vCPUs (AMD EPYC).", "r²SCAN+rVV10 relaxation of a slab in our DFT code, 5 runs (96 to 192 atoms): 75 to 307 s each on 16 vCPUs (AMD EPYC, Intel Xeon).", "r²SCAN+rVV10 single point of a slab in our DFT code, 5 runs (96 to 192 atoms): 20 to 129 s each on 16 vCPUs (AMD EPYC, Intel Xeon)."]}